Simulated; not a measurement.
{"reaction": "SnCl4 + CH3CH2OH → Sn(CH3CH2O)Cl3 + HCl", "what": "Protolysis in the gas: the CH3CH2O of CH3CH2OH takes the place of Cl on Sn, and that leaves with its H.", "about": "One reaction of two uncharged molecules in the gas. The first is a precursor for atomic layer or chemical vapour deposition, a fragment of one or the product of its earlier exchanges, and the other a co-reactant, etchant, by-product or radical that it may meet. Such reactions run where doses overlap, and are only analogues of those on a surface. The reaction was listed by rule, so the same pair may react faster in another way, and its molecules may never have been made. Each is taken as a monomer, though some, such as BH3 and many of Al's, dimerise. Formulas show which atoms are joined, and no multiple bonds.", "method": {"program": "PySCF 2.15.1, in Gaussian basis sets with density fitting. Elements beyond Kr have scalar-relativistic core potentials, and lighter ones no relativity.", "search": "The learned potential OrbMol-v2 searched each molecule's shapes, conformers and spins. It sought the path from random guesses with the bonds half made, and by drawing the free molecules together, and followed each saddle down on both sides. Isomers of one complex are taken to interconvert freely.", "structures": "The lowest few forms of each molecule and the lowest path's saddles were relaxed in ωB97X-D3(BJ), in def2-TZVP with def2-SVP on C and H. So were that path's intermediates, and the reactants' complex and the deepest one where the potential binds them by over 34 kJ/mol, in one whole spin. That functional also gave the harmonic vibrations (by finite differences), the dipoles, the Mayer bond orders and the Hirshfeld charges, whose free atoms are spherical, spin-restricted Hartree–Fock ones.", "energies": "Single points on those structures in def2-TZVPD, with no counterpoise correction. ωB97M-V is the main method, and each molecule has the spin that is lowest in it. Open shells are unrestricted, and so is a singlet saddle, pair's complex or molecule with a partly filled d shell, where ωB97X-D3(BJ) finds that lower. Those states were tested for stability only in that functional, from which the others start. The d⁰ molecules of Cr, Ru and Os were tested too, unless a doubt says otherwise, but are taken as open shells only where all four functionals prefer that by 8 kJ/mol or more, since exact exchange favours it. Other singlet molecules are restricted and untested. r²SCAN has no exact exchange, and usually puts barriers too low. Spin–orbit coupling is left out, but for the levels of free O, OH and halogen atoms, which are from separate first-order PBE0 runs in our DFT code.", "CCSD(T)": "On restricted Hartree–Fock orbitals with a frozen core, in def2-TZVPP, plus MP2's change on going to def2-QZVPP. It isn't extrapolated to a complete basis. Transition metals' outer s and p shells, and the d shells of Ga to Br and In to I, are correlated in these valence bases with no counterpoise correction, which overbinds their saddles and complexes (by up to 26 kJ/mol, or 39%, in a few tests in MP2).", "thermal_terms": "Ideal gases at 1 bar, of rigid rotors with unscaled harmonic vibrations, each in one conformer. The entropy of modes under about 100 cm⁻¹ is damped by Grimme's formula. All the methods share these terms.", "rates": "Transition-state theory from the free reactants over each saddle, with Eckart's tunnelling. That is in series with their meeting, as hard spheres 5 Å across, and with the products' parting, by detailed balance with such a meeting (or for a single product, with its falling apart at kT/h). They're forward rates, in the limit of high pressure, with any complex in a steady state. An error of 10 kJ/mol changes one eightfold at 300 °C. The shared entropies' error can be tenfold too, and isn't in the spread."}, "known_errors": ["Against measurements on small molecules, ωB97M-V missed three of our five marks. Its reaction enthalpies are off by 7 kJ/mol on average (8%) in 27 cases with no transition metal, which passed, and by 20 (24%) in 14 with one, which missed. Its 16 rates of abstraction are off threefold on average, which passed. Its 12 other rates are off twentyfold, and their changes between like cases by 106%, which missed. The worst are its only two of transition metals: Ti(NMe2)4 with NH3 is ten million times too slow, for no known reason, and Fe(CO)4 with H2, which changes spin, 20,000 times too fast. Its 20 activation energies are off by 7 kJ/mol (42%), which missed. In that order CCSD(T), which lacks that Ti case, is off by 6%, 16%, elevenfold, eightfold and 21%. Four more cases have no calculated rate. Nearly all the rates are of silanes and germanes, and none is of Mo, W, Ru, Rh or Ir, nor of an exchange between centres, a silylation, an addition to an oxo or a transfer of O.", "In 47 random cases with a rate, most of them small, a separate search from other random starts gave one over ten times higher in 1 (2%), by 300,000 times, and over ten times lower in 2.", "DFT refines only the potential's lowest saddle for a stage, unless that fails. "], "molecules": {"SnCl4": {"spin": "singlet", "reacting_bonds": ["Sn–Cl 2.28 Å, order 1.04"], "charges_e": ["Sn +0.56"], "dipole_D": 0.02, "symmetry_number": 12}, "CH3CH2OH": {"spin": "singlet", "reacting_bonds": ["H–O 0.96 Å, order 0.98"], "dipole_D": 1.66, "symmetry_number": 1}, "Sn(CH3CH2O)Cl3": {"spin": "singlet", "reacting_bonds": ["Sn–O 1.92 Å, order 0.96"], "charges_e": ["Sn +0.62"], "dipole_D": 2.18, "symmetry_number": 1}, "HCl": {"spin": "singlet", "reacting_bonds": ["H–Cl 1.28 Å, order 0.99"], "dipole_D": 1.26, "symmetry_number": 1}}, "reaction_enthalpy_at_298_K_kJ_mol": {"ωB97M-V": 46.3, "PW6B95-D3(BJ)": 48.9, "PBE0-D3(BJ)": 50.9, "r²SCAN-D4": 44.5, "CCSD(T)": 40.3, "range": "10.6 kJ/mol, 23% of their mean size", "signs": "agree"}, "of_which_zero_point_kJ_mol": -10.3, "reaction_entropy_at_298_K_J_mol_K": -5.9, "ωB97M-V_reaction_free_energy_at_1_bar_kJ_mol": {"100 °C": 49.0, "200 °C": 50.3, "300 °C": 51.5, "400 °C": 52.7}, "paths": [{"whole_spin": "singlet", "tries": 240, "path": "The lowest found. A lower one may exist.", "stages": [{"saddle_between": "the reactants' complex and the products' complex, by descents in DFT", "imaginary_mode_cm-1": "386i", "enthalpy_over_the_free_reactants_at_298_K_kJ_mol": {"ωB97M-V": 40.5, "PW6B95-D3(BJ)": 43.5, "PBE0-D3(BJ)": 36.2, "r²SCAN-D4": 26.4, "CCSD(T)": 39.0, "range": "17.1 kJ/mol, 46% of their mean size", "signs": "agree"}, "of_which_zero_point_kJ_mol": -8.5, "entropy_at_298_K_J_mol_K": -161.0, "parting": ["Sn–Cl 2.86 Å, order 0.39", "H–O 1.35 Å, order 0.26"], "forming": ["Sn–O 2.00 Å, order 0.72", "H–Cl 1.44 Å, order 0.67"], "charge_on_the_first_reactants_atoms_e": -0.07, "structure_Å": "Sn 0.00 0.00 0.00; Cl -0.04 2.14 -1.89; Cl 0.20 -1.39 -1.79; Cl 0.59 -1.31 1.80; Cl -2.11 0.67 0.54; C 0.93 2.51 2.24; H 1.37 2.90 3.17; H 0.13 1.80 2.53; H 0.47 3.34 1.69; C 1.99 1.82 1.41; H 2.81 2.50 1.15; H 2.42 0.95 1.94; O 1.47 1.34 0.15; H 0.95 2.07 -0.85"}], "lowest_complexes_found": [{"what": "the reactants' complex", "enthalpy_over_the_free_reactants_at_298_K_kJ_mol": {"ωB97M-V": -43.6, "PW6B95-D3(BJ)": -38.3, "PBE0-D3(BJ)": -39.0, "r²SCAN-D4": -43.6, "range": "5.3 kJ/mol, 13% of their mean size", "signs": "agree"}, "entropy_at_298_K_J_mol_K": -144.8, "parting": ["Sn–Cl 2.31 Å, order 0.96", "H–O 0.97 Å, order 0.94"], "forming": ["Sn–O 2.36 Å, order 0.28", "H–Cl 2.68 Å, order 0.00"], "charge_on_the_first_reactants_atoms_e": -0.19}]}], "rates": {"°C": [100, 200, 300, 400], "log10_rate_constant_cm3_per_molecule_and_s": {"ωB97M-V": [-20.6, -19.3, -18.4, -17.8], "PW6B95-D3(BJ)": [-21.0, -19.6, -18.7, -18.0], "PBE0-D3(BJ)": [-20.0, -18.8, -18.0, -17.5], "r²SCAN-D4": [-18.6, -17.7, -17.2, -16.7], "CCSD(T)": [-20.4, -19.1, -18.3, -17.7], "range": [2.4, 1.9, 1.5, 1.3]}, "ωB97M-V_log10_chance_per_collision": [-11.1, -9.9, -9.1, -8.5], "ωB97M-V_limited_at_300_°C_by": "a saddle", "ωB97M-V_tunnelling_factor_at_the_highest_saddle": [1.0, 1.0, 1.0, 1.0]}, "run_times": ["search over shapes, conformers and spins, with the learned potential OrbMol-v2, 4 runs (2 to 12 atoms): 10 to 37 s each on 4 vCPUs (AMD EPYC, Intel Xeon).", "ωB97X-D3(BJ) relaxations and vibrations, and single points in four functionals, in PySCF, 2 runs (5 to 12 atoms): 148 to 556 s each on 8 vCPUs (AMD EPYC, Intel Xeon).", "ωB97X-D3(BJ) relaxations and vibrations, and single points in four functionals, in PySCF, 2 runs (2 to 9 atoms): 8 to 112 s each on 4 vCPUs (AMD EPYC, Intel Xeon).", "search for a reaction's path, with the learned potential OrbMol-v2, 2 runs (14 atoms): 384 to 486 s each on 16 vCPUs (AMD EPYC).", "ωB97X-D3(BJ) saddle search and vibrations, and single points in four functionals, in PySCF (14 atoms): 2,896 s on 8 vCPUs (Intel Xeon).", "ωB97X-D3(BJ) relaxation of a complex, its vibrations, and single points in four functionals, in PySCF (14 atoms): 1,239 s on 8 vCPUs (Intel Xeon).", "CCSD(T) in a triple-zeta basis, and MP2 in that and a quadruple-zeta one, in PySCF (14 atoms): 3,663 s on 32 vCPUs (Intel Xeon).", "CCSD(T) in a triple-zeta basis, and MP2 in that and a quadruple-zeta one, in PySCF (5 atoms): 290 s on 8 vCPUs (AMD EPYC).", "CCSD(T) in a triple-zeta basis, and MP2 in that and a quadruple-zeta one, in PySCF, 2 runs (2 to 9 atoms): 4 to 73 s each on 4 vCPUs (AMD EPYC, Intel Xeon).", "CCSD(T) in a triple-zeta basis, and MP2 in that and a quadruple-zeta one, in PySCF (12 atoms): 4,129 s on 16 vCPUs (AMD EPYC)."]}